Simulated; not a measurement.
{"property": "local vibrational modes of a defect", "host": "β-Si₃N₄", "formula": "Si3N4", "defect": "O on a site of N paired with Si on a site of N", "symbol": "O_N–Si_N", "charge": "-1", "space_group_of_the_host": "P6_3/m", "series": ["Local modes of O on a site of N paired with another defect, in β-Si₃N₄", "Local modes of O_N–Si_N in β-Si₃N₄, by charge", "Local modes of O_N–Si_N(-1) across hosts"], "method": "Every value is calculated by DFT, and not measured, in the plane-wave PAW program VASP 6.6.1, and is in the meta-GGA r²SCAN unless it's under another method's name. The cell has 84 sites, on the lattice of r²SCAN in our DFT code, with one mean-value k-point, a cutoff of 500 eV and the PAW files N_GW_new, O_GW_new and Si. Its charge has a uniform background, and its forces no correction for that. Each run began with a rough one in PBEsol, from neutral atoms, whose mismatch in charge can set off a BRMIX warning there. The form and spin that it starts from were the lowest at this charge in HSE06, in a search of many sites, shapes and spins in our DFT code, on an earlier build, in which this charge is stable for some Fermi levels. That leaves out states whose carrier spreads into the host's bands. Such a search misses a lower form in about 4% of cases. r²SCAN relaxed that start, and moved the light atom (O#1) by ±0.02 Å along three axes. The other force constants began as the perfect supercell's in r²SCAN, with guessed springs for new bonds. Those that a local mode needs were then calculated, by further moves along it, until at least 95% of it lay along calculated moves. That analysis is by our own code. To compare methods, the screened hybrid HSE06 and the GGAs PBEsol and RPBE were each set to relax the defect in that cell, and to move one light atom there along its stiffest axis. All keep that one lattice. Each method's own would change its values. There is no dispersion term, spin–orbit coupling, temperature or zero-point expansion of the lattice.", "lab_check": "For modes of heavier atoms, r²SCAN passed a check against 45 measured lines in semiconductors, with none in an oxide. It found no mode for one. Its harmonic values of the rest were 2.0% off on average and 9% at worst, and its changes between defects in one host were 8% off, with the right sign in 269 of the 270 that were over 3%. HSE06 was about 2% off, and PBEsol and RPBE 3 to 4% too low. Over both H and heavier atoms, 45 isotope shifts were 4.6% off. Most of the measured lines were read in abstracts, reviews and tables, and no mode in a gap of the host's bands was among them.", "known_error": "In 95 defects in oxides, nitrides and other crystals with wide gaps, a cell of about twice this size changed local modes by 0.5% on average and 2.6% at most, but for one that relaxed otherwise. A 2×2×2 k-mesh changed those of about 120 defects by 0.2% on average and 3% at most. Harder PAW files at 950 eV changed 115 defects' modes by 0.5% on average and 7% at most. Moving every atom changed three defects' by at most 0.2%. A mode near a band's edge can count as local in one cell and not in another, and one can be missed if it's weakly localised, above all in a gap, or if it lies mostly on a displaced neighbour. Under 1,000 cm⁻¹ HSE06's values, which come from its forces, are now and then rough. ", "definitions": "A local mode here lies outside the perfect crystal's phonon bands (over 1% above their top, or in a gap and 2.5% clear of them), and has at least 30% of its kinetic energy on the light atoms and their neighbours. The defect's other atoms may have modes of their own, which are given apart, and only where they were calculated and lie over 2% above the bands. The point group is that of the atoms within about 3 Å of the defect, to 0.05 Å. Modes that it makes degenerate are given as one, at their mean, since the cell's shape and its k-points can split them, and can lower the point group too. Wavenumbers are harmonic unless they're called anharmonic, and are for each element's commonest isotope. Whether a mode shows in infrared absorption or Raman scattering isn't calculated. A light atom's force constants and own wavenumbers are with every other atom held, along its three principal axes, and aren't lines of a spectrum. Its quartiles are those of the wavenumbers among which its kinetic energy along that axis is shared once all atoms move. Inside the host's bands these are rough, since they rest mostly on the perfect crystal's force constants, and are no sharp lines. A small v is a vacancy.", "structure_in_r²SCAN": {"shape": "One Si lies between the sites, with 4 Si at 2.16 to 2.55 Å. One O lies 0.76 Å from a 3-fold site of N, with 2 Si at 1.60 to 1.66 Å. A 3-fold site of N is empty, 1.13 Å from the Si and 3.20 Å from the O. Those two atoms are 2.90 Å apart.", "point_group": "C1", "atoms_Å": {"O#1": "0.000 0.000 0.000", "Si#2": "1.175 0.286 -1.041", "Si#3": "-1.054 -1.225 0.385", "Si#4": "0.123 -2.136 1.955", "Si#5": "1.154 0.175 2.248"}, "largest_force_left_eV/Å": 0.01}, "electrons_in_r²SCAN": {"net_spin_μB": 1, "moments_in_the_atoms'_spheres_μB": {"O#1": 0.05, "Si#5": 0.26}, "least_gap_within_one_spin_at_the_k_point_eV": 2.49, "energies_of_other_net_spins_above_it_unrelaxed_eV": {"3 μB": 3.69}}, "top_of_the_host's_phonon_bands_in_r²SCAN": "1121 cm⁻¹, from the force constants of a perfect cell of 168 sites. Those lack the long-range field of the longest longitudinal optical waves, which may lie higher, or in a gap. Without that field a gap among the optical bands can also close, and a mode in it then isn't listed.", "local_modes": "In r²SCAN none was found about O#1, whose motion is shared among the host's own modes, or only weakly localised.", "light_atoms_in_r²SCAN": [{"atom": "O#1", "neighbours_Å": {"Si#2": 1.596, "Si#3": 1.661}, "angle_between_them_°": 139, "principal_axes": [{"axis": "-0.70 -0.44 0.56", "force_constant_eV/Å²": 55.7, "own_wavenumber_cm⁻¹": 973, "quartiles_cm⁻¹": [920, 1110, 1110]}, {"axis": "-0.16 0.86 0.48", "force_constant_eV/Å²": 12.1, "own_wavenumber_cm⁻¹": 453, "quartiles_cm⁻¹": [290, 380, 500]}, {"axis": "-0.69 0.25 -0.67", "force_constant_eV/Å²": 6.96, "own_wavenumber_cm⁻¹": 344, "quartiles_cm⁻¹": [230, 310, 370]}]}], "own_wavenumber_of_O#1_along_its_stiffest_axis": {"by_method_cm⁻¹": {"r²SCAN": 973, "HSE06": 978, "PBEsol": 927, "RPBE": 926}, "methods'_range_as_%_of_their_mean": 5.5}, "bonds_by_method_Å": {"O#1–Si#2": {"r²SCAN": 1.596, "HSE06": 1.595, "PBEsol": 1.61, "RPBE": 1.611}}, "host_crystal": {"primitive_cell_Å": ["0.0000 0.0000 -2.9061", "3.8027 -6.5865 0.0000", "-7.6055 0.0000 0.0000"], "supercell_matrices": {"84 sites": [[2, 1, 0], [2, -1, -1], [-2, 0, -1]]}}, "run_times": ["r²SCAN relaxation, force constants and local modes, in VASP, in the small cell (84 atoms): 2,161 s on 16 vCPUs (Intel Xeon).", "HSE06 relaxation and displacements, in VASP, in the small cell (84 atoms): 1,169 s on 32 vCPUs (AMD EPYC).", "PBEsol relaxation and displacements, in VASP, in the small cell (84 atoms): 351 s on 16 vCPUs (AMD EPYC).", "RPBE relaxation and displacements, in VASP, in the small cell (84 atoms): 842 s on 16 vCPUs (AMD EPYC).", "r²SCAN single point at another spin, in VASP, in the small cell (84 atoms): 74 s on 16 vCPUs (AMD EPYC)."]}